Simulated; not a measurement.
{"property": "nucleation of a metal on a surface: a small cluster, flat against heaped", "metal": "Co", "atoms": 2, "substrate": "α-cristobalite SiO₂(101) with 4.9 Si–CH₃ per nm²", "series": ["Co clusters on α-cristobalite SiO₂(101) with 4.9 Si–CH₃ per nm², by the number of atoms", "Clusters of 2 atoms on α-cristobalite SiO₂(101) with 4.9 Si–CH₃ per nm², by the metal", "Clusters of 2 Co atoms, by the substrate"], "slab": "The slab was cut from the bulk crystal, with two sheets of tetrahedra. Its lowest layers are held at the bulk's places, and their cut bonds are capped with H. Its top was annealed with the learned potential PET-MAD-S 1.6, and r²SCAN+rVV10 then chose among several forms. Its cell has 128 atoms.", "method": "Plane-wave PAW DFT, with a dipole correction, a 2×2 k-mesh and 0.03 eV of Gaussian smearing, from which the energies are extrapolated to none. r²SCAN+rVV10 (cutoff 570 eV) chose the structures. PBEsol (510 eV) and rev-vdW-DF2 (510 eV) relaxed those again wherever they give a value, with no wider search. All are on r²SCAN+rVV10's lattice. HSE06+D3(BJ) (510 eV) gives single points on r²SCAN+rVV10's structures. In the DFT code each final energy had a search for lower electronic states with collinear spins, which doesn't try every magnetic order. There is no spin–orbit, zero-point or thermal term, and no vibrations were calculated. The free atom is in each method's lowest state, which needn't be the real atom's.", "search": "The learned potentials PET-MAD-S v1.6.0 and PET-OMat-S v1.0.0 (with D3) and a third one relaxed 406 random, grown and altered starts, some of them as deep as the lone adatom, and any that split or came within 4.3 Å of its periodic image was dropped. r²SCAN+rVV10 at 450 eV on a 1×1 k-mesh shifted off Γ began to relax 25 of their low structures, and went on with 7, of which 4 had the full settings. A potential also chose some of the relaxations' steps, but every structure here ends on DFT's own forces (at most 0.06 eV/Å, or 0.08 in the other relaxed methods).", "definitions": "A cluster is heaped if an atom sits on top of others, or stands over 1.2 Å above one and clearly further from the slab, so an upright one counts. Any other is called flat, and can be tilted, puckered or even three-dimensional. Either may be a saddle. One under which a bond of the slab has parted counts apart, as reacted. Reactions, alloying and defects weren't searched for. But for their difference, the energies are of the lower of flat and heaped, and a positive binding is a gain.", "known_errors": "This method missed our own marks against measurements. In r²SCAN+rVV10, dimers' binding on metals had a median error of 47% (0.09 eV; always guessing the measured median gives 34%), too strong in 6 of 14, with the right sign in 10 of 11 changes over 0.1 eV. Lone atoms' binding, nearly all on metals, had a median error of 26% (0.53 eV; always guessing the measured median gives 15%), too strong in 21 of 26, with the right sign in 48 of 62 changes over 0.1 eV. Whether the flat cluster of six is the lower gave the observed wetting in 50 of 59 pairs, and wrongly said 'wets' in 9 and 'does not wet' in 0, while guessing that metals alone are wetted gets 50. No nitride, silica or passivated face was among these. A search of twice the effort from another seed, on 25 random pairs of this sort, ended over 0.1 eV lower for 8 of 129 structures and as much higher for 1 (by at most 1.2 eV, or 11% of that one's binding against free atoms). It found 6 forms that the first hadn't, and missed 3. With a denser mesh (and a metal one layer thicker) or a wider sheet, the binding per atom of 12 clusters of four against free atoms moved by at most 0.09 eV (2%). Heaped less flat moved by at most 0.11 eV (10% of its mean size), but for one case whose new search missed the lowest heap, by 2.0 eV.", "doubts": ["Some of these results are doubtful; see the notes after them."], "energies_eV": {"heaped less flat, for the whole cluster (positive if flat is lower)": {"r²SCAN+rVV10": -0.12, "HSE06+D3(BJ)": -0.26}, "binding per atom, against lone adatoms": {"r²SCAN+rVV10": 0.93, "PBEsol": 1.52, "rev-vdW-DF2": 1.35, "HSE06+D3(BJ)": 0.77}, "binding of the last atom, against a lone adatom": {"r²SCAN+rVV10": 1.87, "PBEsol": 3.05, "rev-vdW-DF2": 2.71, "HSE06+D3(BJ)": 1.53}, "energy per atom over the bulk metal": {"r²SCAN+rVV10": 3.42, "PBEsol": 3.84, "rev-vdW-DF2": 3.48}, "binding per atom, against free atoms": {"r²SCAN+rVV10": 1.48, "PBEsol": 1.98, "rev-vdW-DF2": 1.69, "HSE06+D3(BJ)": 1.03}}, "agreement_on_the_sign": {"heaped less flat, for the whole cluster (positive if flat is lower)": "all 2 methods agree", "binding per atom, against lone adatoms": "all 4 methods agree"}, "changes_of_form": ["In PBEsol the flat cluster became heaped.", "In rev-vdW-DF2 the flat cluster became heaped."], "reacted_over_the_lowest_intact_in_r²SCAN+rVV10_eV": -1.3, "structures_in_r²SCAN+rVV10": {"surface_cell_ang": [[12.86, 0.0], [-2.05, 12.69]], "flat": {"shape": "a line", "raised_atoms": 0, "distances_between_neighbours_ang": [2.22], "each_atom's_nearest_in_the_slab_ang": ["H 1.84, O 2.23, C 2.50", "O 2.28, H 2.59"], "heights_over_the_clean_slab's_highest_atom_but_H_ang": [-0.12, 0.13], "largest_move_of_a_slab_atom_but_H_ang": 0.23, "bader_charge_e": 0.19, "atoms'_Hirshfeld_moments_muB": [1.9, 2.1], "moment_of_the_cell_muB": 4.0, "highest_filled_and_lowest_empty_level_on_the_mesh_from_the_vacuum_eV": [-3.11, -1.52], "binding_within_the_cluster_lifted_off_and_frozen_eV": 2.0, "binding_of_that_frozen_cluster_to_the_slab_eV": 0.83, "distance_to_its_periodic_image_ang": 10.8, "atoms_from_its_middle_ang": ["Co -1.02 0.41 -0.12", "Co 1.02 -0.41 0.12"], "nearest_slab_atoms_ang": ["H -2.59 -0.26 0.57", "O -1.96 1.63 -1.74", "O 1.77 -1.57 -1.69", "C -3.50 0.11 0.01", "H -0.06 -2.69 0.73", "H 1.97 2.07 0.22", "Si -3.30 0.67 -1.74", "Si 0.41 -2.51 -1.71", "O -0.89 -1.66 -2.20", "H -3.93 0.91 0.63", "C 0.22 -3.36 -0.08", "O 2.83 0.76 -2.32", "O 0.45 1.76 -2.82", "Si -1.01 2.41 -2.82", "H -4.18 -0.75 0.05", "Si 2.70 -0.78 -2.79"]}, "heaped": {"shape": "a line", "raised_atoms": 1, "distances_between_neighbours_ang": [2.17], "each_atom's_nearest_in_the_slab_ang": ["H 3.10, H 3.54", "O 2.04"], "heights_over_the_clean_slab's_highest_atom_but_H_ang": [2.27, 0.22], "largest_move_of_a_slab_atom_but_H_ang": 0.13, "bader_charge_e": 0.05, "atoms'_Hirshfeld_moments_muB": [2.1, 1.9], "moment_of_the_cell_muB": 4.0, "highest_filled_and_lowest_empty_level_on_the_mesh_from_the_vacuum_eV": [-3.23, -1.77], "binding_within_the_cluster_lifted_off_and_frozen_eV": 2.01, "binding_of_that_frozen_cluster_to_the_slab_eV": 0.94, "distance_to_its_periodic_image_ang": 12.5, "atoms_from_its_middle_ang": ["Co 0.19 0.30 1.03", "Co -0.19 -0.30 -1.03"], "nearest_slab_atoms_ang": ["O -0.54 -0.92 -2.93", "H -2.31 -1.91 -0.55", "H -0.59 2.48 -1.03", "H -1.11 -3.13 -0.98", "C -2.04 -2.66 -1.30", "H 2.59 0.76 -1.53", "Si -1.85 -1.94 -2.98", "Si 0.46 -0.18 -4.03", "O 0.58 1.36 -3.57"]}, "reacted": {"shape": "a line", "distances_between_neighbours_ang": [2.23], "each_atom's_nearest_in_the_slab_ang": ["H 1.63, O 2.07", "H 1.70, C 1.95"], "heights_over_the_clean_slab's_highest_atom_but_H_ang": [-0.41, 0.41], "slab_bonds_parted": {"C–H": 1}, "largest_move_of_a_slab_atom_but_H_ang": 0.15, "bader_charge_e": 0.99, "atoms'_Hirshfeld_moments_muB": [1.8, 2.1], "moment_of_the_cell_muB": 4.0, "highest_filled_and_lowest_empty_level_on_the_mesh_from_the_vacuum_eV": [-3.73, -1.92], "distance_to_its_periodic_image_ang": 11.0, "atoms_from_its_middle_ang": ["Co -0.96 -0.38 -0.41", "Co 0.96 0.38 0.41"], "nearest_slab_atoms_ang": ["H -0.08 -0.89 0.86", "H -2.49 -1.16 0.39", "C 1.94 1.85 -0.43", "O -1.89 0.84 -1.79", "C -3.40 -0.67 -0.06", "H 1.38 2.78 -0.25", "H 2.94 1.95 -0.01", "O -0.84 -2.29 -2.12", "Si -3.28 -0.05 -1.79", "H -3.69 0.13 0.63", "Si 2.01 1.41 -2.19", "O 0.53 1.06 -2.83", "H 0.13 -3.16 0.72", "Si -0.93 1.71 -2.83", "O -3.12 -1.26 -2.86", "H -4.16 -1.46 0.00"]}}, "states_in_HSE06+D3(BJ)": {"flat": {"moment_of_the_cell_muB": 4.0, "highest_filled_and_lowest_empty_level_on_the_mesh_from_the_vacuum_eV": [-3.78, -1.19]}, "heaped": {"moment_of_the_cell_muB": 4.0, "highest_filled_and_lowest_empty_level_on_the_mesh_from_the_vacuum_eV": [-3.86, -1.39]}, "clean slab": {"band_edges_from_the_vacuum_on_a_2x2_mesh_through_Gamma_eV": [-8.12, -0.72]}, "D3's_part_of_heaped_less_flat_which_can_jump_with_coordination_eV": 0.18}, "lone_adatom": {"binding_against_the_free_atom_eV": {"r²SCAN+rVV10": 0.54, "PBEsol": 0.46, "rev-vdW-DF2": 0.34, "HSE06+D3(BJ)": 0.26}, "in_r²SCAN+rVV10": {"each_atom's_nearest_in_the_slab_ang": ["O 2.12"], "heights_over_the_clean_slab's_highest_atom_but_H_ang": [0.3], "largest_move_of_a_slab_atom_but_H_ang": 0.15, "bader_charge_e": 0.06, "atoms'_Hirshfeld_moments_muB": [2.8], "moment_of_the_cell_muB": 3.0, "highest_filled_and_lowest_empty_level_on_the_mesh_from_the_vacuum_eV": [-3.77, -2.11]}}, "free_atom's_unpaired_electrons": {"r²SCAN+rVV10": 3.0, "PBEsol": 3.0, "rev-vdW-DF2": 3.0, "HSE06+D3(BJ)": 3.0}, "bulk_metal_cohesive_energy_eV": {"r²SCAN+rVV10": 4.89, "PBEsol": 5.82, "rev-vdW-DF2": 5.17}, "fcc_Co_over_the_hcp_that_is_the_reference_eV": {"r²SCAN+rVV10": -0.04, "PBEsol": 0.02, "rev-vdW-DF2": 0.02}, "clean_slab_in_r²SCAN+rVV10": {"band_edges_from_the_vacuum_on_a_2x2_mesh_through_Gamma_eV": [-7.33, -0.64]}, "notes_on_the_results": {"doubts": ["With 1 and 2 Co a reacted structure lies lower in r²SCAN+rVV10, so the intact ones that the energies use are only metastable.", "The program questioned the state or energy of the lone adatom in HSE06+D3(BJ) (dispersion_reference_change) and the flat cluster in HSE06+D3(BJ) (dispersion_reference_change)."]}, "run_times": ["relaxations with a learned potential, and not DFT, 5 runs (129 to 130 atoms): 1 to 12 s each on one shared H100.", "search for a cluster's structures on the learned potential PET-MAD-S v1.6.0, 2 runs (129 to 130 atoms): 689 to 1,049 s each on 8 vCPUs (AMD EPYC).", "search for a cluster's structures on the learned potential PET-OMat-S v1.0.0, 2 runs (129 to 130 atoms): 707 to 1,378 s each on 8 vCPUs (AMD EPYC).", "r²SCAN+rVV10 points of a first look at a cluster (first steps chosen on PET-MAD-S v1.6.0, corrected to them), in the DFT code, 15 runs (129 to 130 atoms): 171 to 1,293 s each on 8 vCPUs (AMD EPYC, AMD EPYC 9755, Intel Xeon).", "r²SCAN+rVV10 points of a first look at a cluster (first steps chosen on PET-OMat-S v1.0.0, corrected to them), in the DFT code, 12 runs (129 to 130 atoms): 301 to 924 s each on 8 vCPUs (AMD EPYC, AMD EPYC 9755, Intel Xeon).", "r²SCAN+rVV10 points of a first look at a cluster, in the DFT code, 8 runs (129 to 130 atoms): 485 to 5,119 s each on 8 vCPUs (AMD EPYC, AMD EPYC 9755, Intel Xeon).", "r²SCAN+rVV10 points that relax a cluster (first steps chosen on PET-MAD-S v1.6.0, corrected to them), in the DFT code, 5 runs (129 to 130 atoms): 137 to 2,339 s each on 8 vCPUs (AMD EPYC, AMD EPYC 9755, Intel Xeon).", "r²SCAN+rVV10 points that relax a cluster (first steps chosen on PET-OMat-S v1.0.0, corrected to them), in the DFT code, 3 runs (129 to 130 atoms): 776 to 963 s each on 8 vCPUs (AMD EPYC, AMD EPYC 9755).", "r²SCAN+rVV10 points that relax a cluster, in the DFT code, 4 runs (129 to 130 atoms): 275 to 5,942 s each on 8 vCPUs (AMD EPYC, AMD EPYC 9755).", "r²SCAN+rVV10 points that relax a cluster, with the search for lower states (first steps chosen on PET-OMat-S v1.0.0, corrected to them), in the DFT code (130 atoms): 904 s on 16 vCPUs (Intel Xeon).", "r²SCAN+rVV10 points that relax a cluster, with the search for lower states, in the DFT code, 3 runs (129 to 130 atoms): 492 to 1,080 s each on 16 vCPUs (AMD EPYC, Intel Xeon 6975P-C).", "r²SCAN+rVV10 points that relax a cluster, with the search for lower states (first steps chosen on PET-MAD-S v1.6.0, corrected to them), in the DFT code, 3 runs (129 to 130 atoms): 722 to 2,112 s each on 16 vCPUs (AMD EPYC, Intel Xeon).", "search for a cluster's structures at the lone adatom's depth, on the learned potential PET-MAD-S v1.6.0 (130 atoms): 294 s on 16 vCPUs (AMD EPYC).", "search for a cluster's structures at the lone adatom's depth, on the learned potential PET-OMat-S v1.0.0 (130 atoms): 188 s on 16 vCPUs (AMD EPYC).", "PBEsol points that relax a cluster, with the search for lower states (first steps chosen on PET-OMat-S v1.0.0, corrected to them), in the DFT code (130 atoms): 907 s on 16 vCPUs (AMD EPYC).", "rev-vdW-DF2 points that relax a cluster, with the search for lower states (first steps chosen on PET-OMat-S v1.0.0, corrected to them), in the DFT code (130 atoms): 1,118 s on 16 vCPUs (AMD EPYC).", "HSE06+D3(BJ) single point of a cluster on its slab, with the search for lower states, in the DFT code, 3 runs (129 to 130 atoms): 4,736 to 6,134 s each on 32 vCPUs (AMD EPYC, Intel Xeon).", "r²SCAN+rVV10 single points of a cluster lifted off its slab, with the search for lower states, in the DFT code, 2 runs (2 atoms): 248 to 436 s each on 8 vCPUs (AMD EPYC 9755).", "PBEsol points that relax a cluster, with the search for lower states, in the DFT code, 2 runs (129 to 130 atoms): 875 to 1,214 s each on 16 vCPUs (AMD EPYC, Intel Xeon).", "rev-vdW-DF2 points that relax a cluster, with the search for lower states, in the DFT code, 2 runs (129 to 130 atoms): 453 to 1,362 s each on 16 vCPUs (Intel Xeon).", "r²SCAN+rVV10 relaxation of a clean slab (128 atoms): 196 s on 16 vCPUs (AMD EPYC 9R45).", "test of whether clusters break a slab's bonds, on the learned potential PET-MAD-S v1.6.0 (132 atoms): 250 s on 4 vCPUs (Intel Xeon).", "test of whether clusters break a slab's bonds, on the learned potential PET-OMat-S v1.0.0 (132 atoms): 212 s on 4 vCPUs (Intel Xeon).", "drawing of a cluster's random starts, 14 runs (129 to 134 atoms): 2 to 4 s each on 4 vCPUs (AMD EPYC, Intel Xeon).", "PBEsol relaxation of a clean slab, 2 runs (128 atoms): 65 to 355 s each on 16 vCPUs (Intel Xeon).", "rev-vdW-DF2 relaxation of a clean slab, 2 runs (128 atoms): 61 to 260 s each on 16 vCPUs (AMD EPYC 9R45, Intel Xeon 6975P-C).", "r²SCAN+rVV10 single point of a clean slab, with the search for lower states, in the DFT code (128 atoms): 211 s on 16 vCPUs (Intel Xeon).", "r²SCAN+rVV10 states of a free atom in the DFT code (1 atoms): 275 s on 8 vCPUs (AMD EPYC).", "r²SCAN+rVV10 relaxation of a bulk metal in the DFT code, 2 runs (1 to 2 atoms): 14 to 17 s each on 8 vCPUs (AMD EPYC).", "r²SCAN+rVV10 single point of a clean slab, for its band edges, in the DFT code (128 atoms): 27 s on 32 vCPUs (AMD EPYC).", "PBEsol single point of a clean slab, with the search for lower states, in the DFT code (128 atoms): 131 s on 16 vCPUs (Intel Xeon).", "PBEsol states of a free atom in the DFT code (1 atoms): 52 s on 8 vCPUs (AMD EPYC).", "PBEsol relaxation of a bulk metal in the DFT code, 2 runs (1 to 2 atoms): 7 to 13 s each on 8 vCPUs (AMD EPYC).", "rev-vdW-DF2 single point of a clean slab, with the search for lower states, in the DFT code (128 atoms): 150 s on 16 vCPUs (Intel Xeon 6975P-C).", "rev-vdW-DF2 states of a free atom in the DFT code (1 atoms): 67 s on 8 vCPUs (AMD EPYC).", "rev-vdW-DF2 relaxation of a bulk metal in the DFT code, 2 runs (1 to 2 atoms): 10 to 15 s each on 8 vCPUs (AMD EPYC).", "HSE06+D3(BJ) single point of a clean slab, with the search for lower states, in the DFT code (128 atoms): 1,449 s on 32 vCPUs (Intel Xeon).", "HSE06+D3(BJ) states of a free atom in the DFT code (1 atoms): 136 s on 8 vCPUs (AMD EPYC).", "HSE06+D3(BJ) single point of a clean slab, for its band edges, in the DFT code (128 atoms): 167 s on 32 vCPUs (AMD EPYC)."]}